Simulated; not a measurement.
{"series": "Adsorption of the compounds MF3 on Si₀.₅Ge₀.₅(100)-(2×1), with one Cl on each dimer atom", "what_changes": "the central atom M", "about": "These values are gathered from the members' own records, and the series may have further members that aren't given here. A pair of members is compared in the methods that have both. The methods disagree on it if two put it in opposite orders, each by more than any stated margin, and it's otherwise too close to tell if one is within that margin. Signs are counted likewise. A percentage is null where the mean size is within the margin. Agreement between methods doesn't show that they're right.", "quantities": [{"quantity": "adsorption energy, in eV", "methods_and_checks": ["Plane-wave PAW DFT, with one adsorbate in a periodic slab's cell. A learned potential proposed the poses, r²SCAN+rVV10 relaxed the best, and the other functionals took its lowest structure, which they relaxed again on metals and left as it was elsewhere, so another form may be lower in them. Each value is for the lowest structure found in which the adsorbate stays whole, counted from the clean slab and the free adsorbate, and is negative for binding. A member that reacted in every start, or in effect in its lowest structure, is missing. Reactions weren't searched for and no barrier was calculated, so a member with no remark on a lower product may be only metastable too. Members can also differ in their cell, as each one's coverage shows, and unlike surfaces in their slab's thickness and in how fully they're ended."], "members": [{"member": "BF3", "note": "0.8 per nm²; no bond to the surface; its class is unchecked against measurements", "r²SCAN+rVV10": -0.21, "rev-vdW-DF2": -0.15, "RPBE-D3": -0.11, "HSE06-D3": -0.15, "ωB97M-V": -0.19}, {"member": "NF3", "note": "0.8 per nm²; no bond to the surface; the search also met a lower product of a reaction, at -5.18 eV in r²SCAN+rVV10; its class is unchecked against measurements", "r²SCAN+rVV10": -0.17, "rev-vdW-DF2": -0.12, "RPBE-D3": -0.08, "HSE06-D3": -0.11, "ωB97M-V": -0.16}, {"member": "ClF3", "note": "0.8 per nm²; Cl partly bonded to the surface's Cl at 2.67 Å; the search also met a lower product of a reaction, at -10.65 eV in r²SCAN+rVV10; its class is unchecked against measurements", "r²SCAN+rVV10": -0.48, "rev-vdW-DF2": -0.46, "RPBE-D3": -0.2, "HSE06-D3": -0.23, "ωB97M-V": -0.32}], "agreement": {"margin": 0.05, "all methods": {"on_each_member's_sign": {"agree": 3, "disagree": 0}, "on_each_pair's_order": {"agree": 2, "disagree": 0, "too_close_to_tell": 1}}, "rev-vdW-DF2 against r²SCAN+rVV10": {"on_each_member's_sign": {"agree": 3, "disagree": 0}, "on_each_pair's_order": {"agree": 2, "disagree": 0, "too_close_to_tell": 1}, "mean_difference": 0.0433, "mean_absolute_difference_as_percent_of_the_mean_size": 15.1, "mean_absolute_difference_in_changes_between_members_as_percent_of_their_mean_size": 12.9}, "RPBE-D3 against r²SCAN+rVV10": {"on_each_member's_sign": {"agree": 3, "disagree": 0}, "on_each_pair's_order": {"agree": 2, "disagree": 0, "too_close_to_tell": 1}, "mean_difference": 0.157, "mean_absolute_difference_as_percent_of_the_mean_size": 54.7, "mean_absolute_difference_in_changes_between_members_as_percent_of_their_mean_size": 61.3}, "HSE06-D3 against r²SCAN+rVV10": {"on_each_member's_sign": {"agree": 3, "disagree": 0}, "on_each_pair's_order": {"agree": 2, "disagree": 0, "too_close_to_tell": 1}, "mean_difference": 0.123, "mean_absolute_difference_as_percent_of_the_mean_size": 43.0, "mean_absolute_difference_in_changes_between_members_as_percent_of_their_mean_size": 61.3}, "ωB97M-V against r²SCAN+rVV10": {"on_each_member's_sign": {"agree": 3, "disagree": 0}, "on_each_pair's_order": {"agree": 2, "disagree": 0, "too_close_to_tell": 1}, "mean_difference": 0.0633, "mean_absolute_difference_as_percent_of_the_mean_size": 22.1, "mean_absolute_difference_in_changes_between_members_as_percent_of_their_mean_size": 48.4}}}]}